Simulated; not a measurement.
{"material": "P4₂/mnm ZnF₂(110) on Imma Ca₃GeO(001)", "family": "junctions of semiconductors and insulators", "design": {"substrate": "Ca3GeO", "film": "ZnF2", "fit": 1}, "method": "One abrupt interface between two stoichiometric slabs in vacuum, at 0 K, with the film strained to the substrate. Indices are on the axes of each space group's standard setting. Each crystal was relaxed beforehand in r²SCAN+rVV10 in VASP. The learned potential PET-MAD ranked its faces and endings, and with D3 chose the arrangement, and but for magnetic metals and some other magnets set the film's thinning and inner displacements and each slab's far face, which DFT holds as they are. r²SCAN+rVV10 in our DFT code (PAW, 480 eV, dipole correction) relaxed up to 6 Å on each side of the interface, and the same atoms of each slab alone, for up to three pairs of endings. The values are those of the pair with the highest work of separation less the cost of its two cuts, which is the potential's less what the bare slabs gain in DFT. Band edges are those of the unstrained bulk crystals in HSE06, plus any spin–orbit shift from r²SCAN in VASP, lined up by the atoms' potentials in each slab's middle, and followed to the interface along any field there.", "check_against_measurements": {"summary": "The valence offsets were compared with published measurements on 103 pairs, whatever face was measured, and the conduction offsets on 40, many of them derived from measured gaps. They were 0.91 and 0.93 eV off (root mean square). Half of the valence offsets were within 0.38 eV, but 19 missed by over 1 eV, and the worst by 3.9 eV. Sorted afterwards, those with a face that is said to be made neutral by a partly filled plane, or with a warning of a field, did no better than predicting no change, and those with a gap of over 6 eV were about 1.2 eV off. The work and the dipole are unchecked. About a fifth of the library was added after this comparison: most of its magnets, ordered alloys and semimetals, every crystal of over 24 atoms, and those with Pr, Nd or a noble gas.", "properties": {"valence offset": {"bar": "missed, with a mean error in a change of 0.92 eV, against a bar of 0.35 and 1.76 for predicting no change", "least_change_taken_as_resolved": "0.95 eV"}, "conduction offset": {"bar": "missed, with a mean error in a change of 0.70 eV, against a bar of 0.35 and 1.42 for predicting no change", "least_change_taken_as_resolved": "0.95 eV"}}}, "known_limit": "Our DFT code often warns that a k-mesh, which is shifted off Γ, lacks the crystal's symmetry. For 107 bulk crystals with that warning, the HSE06 gaps were within 0.1 eV of VASP's. Its effect on the slabs is untested.", "warnings": ["Nothing tests how far the two crystals would react in time, or whether this interface could be grown. Other faces, endings or oxygen contents can give very different values."], "caution": "Some of these results are doubtful; see the notes after them.", "substrate": {"formula": "Ca3GeO", "space_group": "Imma", "lattice_lengths_A": [6.639, 9.387, 6.67], "face": "(001)", "cells_in_the_ending": 1, "outer_planes_before_relaxing": "Ca₂, CaGe₂O₂ at 1.6 Å, Ca at 2.0 Å (the cut goes through a plane of Ca₄, and leaves it partly filled, with Ca₂)", "on_the_relaxed_bare_face": "each element's outermost atom lies at a depth of 0.0 Å for Ca, 1.2 Å for O and 1.4 Å for Ge", "hse06_gap_eV": 0.61, "r2scan_rvv10_gap_without_spin_orbit_coupling_eV": 0.4, "spin_orbit_coupling_included": true, "bare_ionisation_energy_eV": 1.95, "bare_electron_affinity_eV": 1.34}, "film": {"formula": "ZnF2", "space_group": "P4_2/mnm", "lattice_lengths_A": [4.683, 4.683, 3.132], "face": "(110)", "cells_in_the_ending": 1, "outer_planes_before_relaxing": "F, Zn₂F₂ at 1.3 Å, F at 2.6 Å", "on_the_relaxed_bare_face": "each element's outermost atom lies at a depth of 0.0 Å for F and 1.1 Å for Zn", "note": "The lattice lengths are the unstrained crystal's, and the bare levels the strained film's.", "hse06_gap_eV": 6.15, "r2scan_rvv10_gap_without_spin_orbit_coupling_eV": 4.2, "spin_orbit_coupling_included": true, "bare_ionisation_energy_eV": 10.36, "bare_electron_affinity_eV": 4.2}, "fit": "3 cells of ZnF₂(110) on 1 of Ca₃GeO(001), with [1-10] along [100], in 62.3 Å² and 178 atoms; the film is strained by +0.2% and −0.1% in the plane and +0.2% along its normal", "values": {"valence_offset_eV": -6.25, "conduction_offset_eV": -0.71, "work_of_separation_J_per_m2": 1.55, "shortest_distance_across_A": 2.28, "interface_dipole_eV": 2.15, "alignment": "a broken gap (type III), with the lower conduction edge in ZnF₂ and the higher valence edge in Ca₃GeO"}, "standard_errors": {"valence_offset_eV": 0.2, "conduction_offset_eV": 0.2, "interface_dipole_eV": 0.2}, "definitions": {"valence_offset_eV": "The film's valence edge less the substrate's.", "conduction_offset_eV": "The film's conduction edge less the substrate's.", "work_of_separation_J_per_m2": "The energy to part the interface into two relaxed slabs, with the film still strained.", "shortest_distance_across_A": "The shortest distance between an atom of the substrate and one of the film.", "interface_dipole_eV": "How far joining raises the film's levels against the substrate's, from where a common vacuum level puts them.", "standard_errors": "Rough allowances for tied endings, a field in a slab, charge in r²SCAN's bands or a semimetal's gap on the k-mesh. They aren't statistical, and leave out the method's own error."}, "search": ["the learned potential PET-MAD, with D3's dispersion, relaxed 32 placings, and has a work of separation of 1.89 J/m² for this one", "Ca₃GeO ends, before relaxing and in one cell of its face, in Ca₂, CaGe₂O₂ at 1.6 Å, Ca at 2.0 Å (the cut goes through a plane of Ca₄, and leaves it partly filled, with Ca₂)", "ZnF₂ ends, before relaxing and in one cell of its face, in F, Zn₂F₂ at 1.3 Å, F at 2.6 Å"], "other_endings": [], "bonding": "shortest distance across 2.28 Å (F–Ca, the film's atom first); contacts within 1.17 times their covalent radii and 0.7 Å of both atoms' shortest: F–Ca 11.2 per nm² at 2.28–2.45 Å, Zn–Ge 1.6 per nm² at 2.39 Å", "structure": {"cell_A": [[6.639, 0.0, 0.0], [0.0, 9.387, 0.0], [0.0, 0.0, 56.0]], "symbols": "Ca Ca Ca Ge O O Ge Ca Ca Ca Ca Ca Ca Ge O O Ge Ca Ca Ca Ca Ca Ca Ge O O Ge Ca Ca Ca Ca Ca Ca Ge O O Ge Ca Ca Ca Ca Ca Ca Ge O O Ge Ca Ca Ca Ca Ca Ca Ge O O Ge Ca Ca Ca Ca Ca Ca Ge O O Ge Ca Ca Ca F Zn Zn F F F F Zn Zn F F F F Zn Zn F F F F Zn Zn F F F F Zn Zn F F F F Zn Zn F F F F Zn Zn F F F F Zn Zn F F F F Zn Zn F F F F Zn Zn F F F F Zn Zn F F F F Zn Zn F F F F Zn Zn F F F F Zn Zn F F F F Zn Zn F F F F Zn Zn F F F F Zn Zn F F F F Zn Zn F F F", "substrate_atoms": 70, "positions_from_the_learned_potential_A": [[4.46, 4.69, 6.51], [4.46, 0.01, 6.51], [0.17, 7.04, 7.54], [3.39, 2.35, 7.86], [6.44, 4.72, 7.71], [6.44, 9.36, 7.71], [3.42, 7.04, 7.92], [0.06, 2.35, 7.79], [1.78, 9.32, 9.2], [1.78, 4.76, 9.2], [5.14, 4.85, 9.6], [5.14, 9.23, 9.6], [3.33, 2.35, 10.85], [0.08, 7.04, 11.06], [3.33, 0.01, 11.09], [3.33, 4.68, 11.09], [0.03, 2.35, 11.06], [3.24, 7.04, 11.27], [4.98, 4.49, 12.73], [4.98, 0.21, 12.73], [1.66, 0.21, 12.73], [1.66, 4.49, 12.73], [0.0, 7.04, 14.11], [3.32, 2.35, 14.39], [0.0, 4.69, 14.4], [0.0, 0.0, 14.4], [3.32, 7.04, 14.4], [0.0, 2.35, 14.68], [1.66, 9.18, 16.06], [1.66, 4.9, 16.06], [4.98, 4.9, 16.06], [4.98, 9.18, 16.06], [3.32, 2.35, 17.45], [0.0, 7.04, 17.72], [3.32, 0.0, 17.73], [3.32, 4.69, 17.73], [0.0, 2.35, 17.74], [3.32, 7.04, 18.02], [4.98, 4.49, 19.4], [4.98, 0.21, 19.4], [1.66, 0.21, 19.4], [1.66, 4.49, 19.4], [0.0, 7.04, 20.78], [3.32, 2.35, 21.06], [0.0, 4.69, 21.07], [0.0, 0.0, 21.07], [3.32, 7.04, 21.08], [0.0, 2.35, 21.35], [1.66, 9.18, 22.73], [1.66, 4.9, 22.73], [4.98, 4.9, 22.73], [4.98, 9.18, 22.73], [3.21, 2.35, 24.16], [6.64, 7.04, 24.36], [3.34, 9.37, 24.38], [3.34, 4.71, 24.38], [0.1, 2.35, 24.28], [3.35, 7.04, 24.71], [5.17, 4.33, 25.9], [5.17, 0.37, 25.89], [1.77, 0.18, 26.28], [1.77, 4.52, 26.28], [0.05, 7.04, 27.64], [3.42, 2.35, 27.63], [6.54, 4.69, 27.61], [6.54, 0.01, 27.61], [3.28, 7.04, 27.67], [0.41, 2.34, 28.47], [4.73, 4.69, 29.02], [4.73, 0.01, 29.02], [3.07, 7.03, 49.49], [6.38, 7.04, 48.12], [3.06, 8.6, 48.35], [5.16, 8.6, 48.32], [0.97, 8.6, 48.33], [3.06, 7.04, 46.92], [6.39, 7.04, 46.15], [3.06, 7.04, 44.92], [6.38, 8.6, 44.84], [1.75, 8.6, 44.87], [4.38, 8.6, 44.88], [6.38, 7.04, 43.57], [3.06, 7.04, 42.87], [6.38, 7.04, 41.56], [3.06, 8.6, 41.56], [5.07, 8.59, 41.56], [1.05, 8.61, 41.56], [3.06, 7.04, 40.25], [6.38, 7.04, 39.55], [3.06, 7.04, 38.25], [6.38, 8.6, 38.25], [1.75, 8.59, 38.24], [4.37, 8.61, 38.25], [6.38, 7.04, 36.94], [3.06, 7.04, 36.23], [6.37, 7.04, 34.96], [3.06, 8.54, 34.93], [5.09, 8.61, 34.82], [1.03, 8.59, 34.85], [3.06, 7.04, 33.63], [6.37, 7.04, 32.78], [2.43, 7.04, 29.92], [6.43, 8.59, 31.6], [1.77, 8.63, 31.13], [4.43, 8.87, 31.2], [6.39, 7.03, 30.06], [3.07, 0.78, 49.49], [6.38, 0.78, 48.12], [3.06, 2.34, 48.35], [5.16, 2.35, 48.32], [0.97, 2.34, 48.33], [3.06, 0.78, 46.92], [6.39, 0.78, 46.15], [3.06, 0.78, 44.92], [6.38, 2.34, 44.84], [1.75, 2.34, 44.87], [4.38, 2.34, 44.88], [6.38, 0.78, 43.57], [3.06, 0.78, 42.87], [6.38, 0.78, 41.56], [3.06, 2.35, 41.56], [5.07, 2.34, 41.56], [1.05, 2.35, 41.56], [3.06, 0.78, 40.25], [6.38, 0.78, 39.55], [3.06, 0.78, 38.25], [6.38, 2.35, 38.25], [1.75, 2.34, 38.24], [4.37, 2.35, 38.25], [6.38, 0.78, 36.94], [3.06, 0.78, 36.23], [6.39, 0.77, 34.99], [3.06, 2.34, 35.04], [5.08, 2.34, 34.76], [1.04, 2.35, 34.84], [3.02, 0.79, 33.63], [6.48, 0.72, 32.87], [2.96, 0.75, 31.73], [6.3, 2.34, 31.79], [1.76, 2.34, 31.41], [4.27, 2.34, 31.49], [6.4, 0.97, 30.25], [3.07, 3.91, 49.49], [6.38, 3.91, 48.12], [3.06, 5.47, 48.35], [5.16, 5.47, 48.32], [0.97, 5.47, 48.33], [3.06, 3.91, 46.92], [6.39, 3.91, 46.15], [3.06, 3.91, 44.92], [6.38, 5.47, 44.84], [1.75, 5.47, 44.87], [4.38, 5.47, 44.88], [6.38, 3.91, 43.57], [3.06, 3.91, 42.87], [6.38, 3.91, 41.56], [3.06, 5.47, 41.56], [5.07, 5.47, 41.56], [1.05, 5.48, 41.56], [3.06, 3.91, 40.25], [6.38, 3.91, 39.55], [3.06, 3.91, 38.25], [6.38, 5.47, 38.25], [1.75, 5.47, 38.24], [4.37, 5.48, 38.25], [6.38, 3.91, 36.94], [3.06, 3.91, 36.23], [6.39, 3.92, 34.99], [3.06, 5.53, 34.92], [5.09, 5.46, 34.82], [1.03, 5.48, 34.85], [3.01, 3.9, 33.63], [6.48, 3.96, 32.87], [2.96, 3.93, 31.73], [6.43, 5.48, 31.6], [1.77, 5.45, 31.13], [4.43, 5.19, 31.2], [6.41, 3.72, 30.25]], "relaxed_positions_A": [[4.46, 4.69, 6.51], [4.46, 0.01, 6.51], [0.17, 7.04, 7.54], [3.39, 2.35, 7.86], [6.44, 4.72, 7.71], [6.44, 9.36, 7.71], [3.42, 7.04, 7.92], [0.06, 2.35, 7.79], [1.78, 9.32, 9.2], [1.78, 4.76, 9.2], [5.14, 4.85, 9.6], [5.14, 9.23, 9.6], [3.33, 2.35, 10.85], [0.08, 7.04, 11.06], [3.33, 0.01, 11.09], [3.33, 4.68, 11.09], [0.03, 2.35, 11.06], [3.24, 7.04, 11.27], [4.98, 4.49, 12.73], [4.98, 0.21, 12.73], [1.66, 0.21, 12.73], [1.66, 4.49, 12.73], [0.0, 7.04, 14.11], [3.32, 2.35, 14.39], [0.0, 4.69, 14.4], [0.0, 0.0, 14.4], [3.32, 7.04, 14.4], [0.0, 2.35, 14.68], [1.66, 9.18, 16.06], [1.66, 4.9, 16.06], [4.98, 4.9, 16.06], [4.98, 9.18, 16.06], [3.32, 2.35, 17.45], [0.0, 7.04, 17.72], [3.32, 0.0, 17.73], [3.32, 4.69, 17.73], [0.0, 2.35, 17.74], [3.32, 7.04, 18.02], [4.98, 4.49, 19.4], [4.98, 0.21, 19.4], [1.66, 0.21, 19.4], [1.66, 4.49, 19.4], [0.0, 7.04, 20.78], [3.32, 2.35, 21.06], [0.0, 4.69, 21.07], [0.0, 0.0, 21.07], [3.32, 7.04, 21.08], [0.0, 2.35, 21.35], [1.66, 9.18, 22.73], [1.66, 4.9, 22.73], [4.98, 4.9, 22.73], [4.98, 9.18, 22.73], [3.22, 2.35, 24.14], [6.63, 7.04, 24.41], [3.34, 9.38, 24.39], [3.34, 4.7, 24.39], [0.1, 2.35, 24.3], [3.34, 7.04, 24.65], [5.18, 4.39, 25.89], [5.18, 0.31, 25.89], [1.77, 0.15, 26.27], [1.77, 4.54, 26.27], [0.07, 7.04, 27.66], [3.45, 2.35, 27.63], [6.55, 4.68, 27.61], [6.55, 0.01, 27.61], [3.37, 7.04, 27.64], [0.41, 2.35, 28.39], [4.73, 4.66, 29.0], [4.73, 0.03, 29.0], [3.07, 7.03, 49.48], [6.39, 7.04, 48.1], [3.07, 8.6, 48.34], [5.16, 8.6, 48.31], [0.98, 8.6, 48.32], [3.07, 7.04, 46.9], [6.39, 7.04, 46.14], [3.07, 7.04, 44.91], [6.39, 8.6, 44.83], [1.76, 8.6, 44.86], [4.38, 8.6, 44.86], [6.39, 7.04, 43.56], [3.07, 7.04, 42.86], [6.38, 7.04, 41.55], [3.07, 8.6, 41.55], [5.08, 8.59, 41.55], [1.05, 8.61, 41.55], [3.07, 7.04, 40.24], [6.39, 7.04, 39.54], [3.07, 7.04, 38.23], [6.39, 8.6, 38.23], [1.76, 8.59, 38.23], [4.37, 8.61, 38.24], [6.39, 7.04, 36.93], [3.07, 7.04, 36.22], [6.37, 7.04, 34.9], [3.06, 8.54, 34.88], [5.09, 8.61, 34.89], [1.04, 8.59, 34.91], [3.07, 7.04, 33.62], [6.38, 7.04, 32.8], [2.48, 7.04, 29.86], [6.45, 8.59, 31.55], [1.79, 8.6, 31.19], [4.47, 8.88, 31.2], [6.41, 7.04, 30.09], [3.07, 0.78, 49.48], [6.39, 0.78, 48.1], [3.07, 2.34, 48.34], [5.16, 2.34, 48.31], [0.98, 2.34, 48.32], [3.07, 0.78, 46.9], [6.39, 0.78, 46.14], [3.07, 0.78, 44.91], [6.39, 2.34, 44.83], [1.76, 2.34, 44.86], [4.38, 2.34, 44.86], [6.39, 0.78, 43.56], [3.07, 0.78, 42.86], [6.38, 0.78, 41.55], [3.07, 2.34, 41.55], [5.08, 2.34, 41.55], [1.05, 2.35, 41.55], [3.07, 0.78, 40.24], [6.39, 0.78, 39.54], [3.07, 0.78, 38.23], [6.39, 2.34, 38.23], [1.76, 2.34, 38.23], [4.37, 2.35, 38.24], [6.39, 0.78, 36.93], [3.07, 0.78, 36.22], [6.39, 0.77, 34.94], [3.07, 2.34, 34.97], [5.09, 2.34, 34.82], [1.05, 2.34, 34.89], [3.03, 0.77, 33.63], [6.46, 0.71, 32.89], [2.98, 0.75, 31.69], [6.32, 2.34, 31.76], [1.74, 2.34, 31.57], [4.31, 2.34, 31.62], [6.43, 0.96, 30.25], [3.07, 3.9, 49.48], [6.39, 3.91, 48.1], [3.07, 5.47, 48.34], [5.16, 5.47, 48.31], [0.98, 5.47, 48.32], [3.07, 3.91, 46.9], [6.39, 3.91, 46.14], [3.07, 3.91, 44.91], [6.39, 5.47, 44.83], [1.76, 5.47, 44.86], [4.38, 5.47, 44.86], [6.39, 3.91, 43.56], [3.07, 3.91, 42.86], [6.38, 3.91, 41.55], [3.07, 5.47, 41.55], [5.08, 5.46, 41.55], [1.05, 5.48, 41.55], [3.07, 3.91, 40.24], [6.39, 3.91, 39.54], [3.07, 3.91, 38.23], [6.39, 5.47, 38.23], [1.76, 5.46, 38.23], [4.37, 5.48, 38.24], [6.39, 3.91, 36.93], [3.07, 3.91, 36.22], [6.39, 3.92, 34.94], [3.06, 5.53, 34.88], [5.09, 5.47, 34.89], [1.04, 5.48, 34.91], [3.03, 3.91, 33.63], [6.46, 3.98, 32.89], [2.98, 3.93, 31.69], [6.46, 5.48, 31.55], [1.79, 5.48, 31.19], [4.47, 5.19, 31.2], [6.43, 3.72, 30.25]], "largest_force_eV_per_A": 0.042}, "notes_on_the_results": {"warnings": ["Ca₃GeO's bare levels, and so the dipole, are those of its partly filled plane, and may be far from a real surface's. So may the line-up, where the crystals hardly bond.", "In r²SCAN's narrower gaps the two crystals' bands overlap, so charge that passes between them may make the offsets too small.", "The joined cell has rearranged, moving an atom of Zn in ZnF₂ by 1.8 Å, and another search could end elsewhere.", "The crystals have begun to react or mix, and the values include that. These atoms have lost at least half of their shortest bonds to their own crystal, and are bonded to the other: 1 Zn of ZnF₂ (from F to Ge)."]}, "run_times": ["structure search with the learned potential PET-MAD and D3 (178 atoms): 532 s on 16 vCPUs (AMD EPYC).", "r²SCAN+rVV10 potentials and edges of a bulk crystal in our DFT code, 2 runs (6 to 10 atoms): 5 to 11 s each on 16 vCPUs (AMD EPYC).", "HSE06 band edges of a bulk crystal in our DFT code, 2 runs (6 to 10 atoms): 7 to 8 s each on 16 vCPUs (AMD EPYC).", "r²SCAN+rVV10 relaxation of a slab in our DFT code, 2 runs (108 to 178 atoms): 91 to 783 s each on 16 vCPUs (AMD EPYC, Intel Xeon).", "r²SCAN+rVV10 single point of a slab in our DFT code, 2 runs (108 to 178 atoms): 62 to 215 s each on 16 vCPUs (Intel Xeon).", "r²SCAN+rVV10 relaxation of a slab in our DFT code (70 atoms): 204 s on 16 vCPUs (AMD EPYC).", "r²SCAN+rVV10 single point of a slab in our DFT code (70 atoms): 203 s on 16 vCPUs (Intel Xeon)."]}